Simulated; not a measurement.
{"series": "Adsorption of oxidants on Co(0001), with a full layer of H in fcc hollows", "what_changes": "the oxidant", "about": "These values are gathered from the members' own records, and the series may have further members that aren't given here. A pair of members is compared in the methods that have both. The methods disagree on it if two put it in opposite orders, each by more than any stated margin, and it's otherwise too close to tell if one is within that margin. Signs are counted likewise. A percentage is null where the mean size is within the margin. Agreement between methods doesn't show that they're right.", "quantities": [{"quantity": "adsorption energy, in eV", "methods_and_checks": ["Plane-wave PAW DFT, with one adsorbate in a periodic slab's cell. A learned potential proposed the poses, r²SCAN+rVV10 relaxed the best, and the other functionals took its lowest structure, which they relaxed again on metals and left as it was elsewhere, so another form may be lower in them. Each value is for the lowest structure found in which the adsorbate stays whole, counted from the clean slab and the free adsorbate, and is negative for binding. A member that reacted in every start, or in effect in its lowest structure, is missing. Reactions weren't searched for and no barrier was calculated, so a member with no remark on a lower product may be only metastable too. Members can also differ in their cell, as each one's coverage shows, and unlike surfaces in their slab's thickness and in how fully they're ended."], "members": [{"member": "H2O", "note": "1.2 per nm²; no bond to the surface; its class is unchecked against measurements", "r²SCAN+rVV10": -0.16, "rev-vdW-DF2": -0.12, "vdW-DF2": -0.13}, {"member": "O2", "note": "1.2 per nm²; no bond to the surface; the search also met a lower product of a reaction, at -1.18 eV in r²SCAN+rVV10; its class is unchecked against measurements", "r²SCAN+rVV10": -0.13, "rev-vdW-DF2": -0.11, "vdW-DF2": -0.13}, {"member": "O3", "note": "1.2 per nm²; O bonded to the surface's Co at 2.01 Å; the search also met a lower product of a reaction, at -4.09 eV in r²SCAN+rVV10; its class is unchecked against measurements", "r²SCAN+rVV10": -1.42}], "agreement": {"margin": 0.05, "rev-vdW-DF2 against r²SCAN+rVV10": {"on_each_member's_sign": {"agree": 2, "disagree": 0}, "on_each_pair's_order": {"agree": 0, "disagree": 0, "too_close_to_tell": 1}, "mean_difference": 0.03, "mean_absolute_difference_as_percent_of_the_mean_size": 20.7, "mean_absolute_difference_in_changes_between_members_as_percent_of_their_mean_size": null}, "vdW-DF2 against r²SCAN+rVV10": {"on_each_member's_sign": {"agree": 2, "disagree": 0}, "on_each_pair's_order": {"agree": 0, "disagree": 0, "too_close_to_tell": 1}, "mean_difference": 0.015, "mean_absolute_difference_as_percent_of_the_mean_size": 10.3, "mean_absolute_difference_in_changes_between_members_as_percent_of_their_mean_size": null}}}]}